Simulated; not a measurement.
{"property": "nucleation of a metal on a surface: a small cluster, flat against heaped", "metal": "Sb", "atoms": 5, "substrate": "W(110)", "series": ["Sb clusters on W(110), by the number of atoms", "Clusters of 5 atoms on W(110), by the metal", "Clusters of 5 Sb atoms, by the substrate"], "slab": "The slab was cut from the bulk crystal, and its lowest 48 atoms are held. Its cell has 96 atoms.", "method": "Plane-wave PAW DFT, with a dipole correction, a 3×3 k-mesh and 0.15 eV of Gaussian smearing, from which the energies are extrapolated to none. r²SCAN+rVV10 (cutoff 450 eV) chose the structures. RPBE (420 eV) and PBEsol (420 eV) relaxed those again wherever they give a value, with no wider search. Each of these has its own lattice constant. In the DFT code each final energy had a search for lower electronic states with collinear spins, which doesn't try every magnetic order. There is no spin–orbit, zero-point or thermal term, and no vibrations were calculated. The free atom is in each method's lowest state, which needn't be the real atom's.", "search": "The learned potentials PET-MAD-S v1.6.0 and PET-OMat-S v1.0.0 (with D3) relaxed 220 random, grown and altered starts, and any that split or came within 4.3 Å of its periodic image was dropped. r²SCAN+rVV10 at 450 eV on a 2×2 k-mesh shifted off Γ began to relax 17 of their low structures, and went on with 7, of which 1 had the full settings. A potential also chose some of the relaxations' steps, but every structure here ends on DFT's own forces (at most 0.06 eV/Å, or 0.08 in the other relaxed methods).", "definitions": "A cluster is heaped if an atom sits on top of others, or stands over 1.2 Å above one and clearly further from the slab, so an upright one counts. Any other is called flat, and can be tilted, puckered or even three-dimensional. Either may be a saddle. One under which a bond of the slab has parted counts apart, as reacted. Reactions, alloying and defects weren't searched for. But for their difference, the energies are of the lower of flat and heaped, and a positive binding is a gain.", "known_errors": "This method missed our own marks against measurements. In r²SCAN+rVV10, dimers' binding on metals had a median error of 47% (0.09 eV; always guessing the measured median gives 34%), too strong in 6 of 14, with the right sign in 10 of 11 changes over 0.1 eV. Lone atoms' binding, nearly all on metals, had a median error of 26% (0.53 eV; always guessing the measured median gives 15%), too strong in 21 of 26, with the right sign in 48 of 62 changes over 0.1 eV. Whether the flat cluster of six is the lower gave the observed wetting in 50 of 59 pairs, and wrongly said 'wets' in 9 and 'does not wet' in 0, while guessing that metals alone are wetted gets 50. No nitride, silica or passivated face was among these. A search of twice the effort from another seed, on 25 random pairs of this sort, ended over 0.1 eV lower for 8 of 129 structures and as much higher for 1 (by at most 1.2 eV, or 11% of that one's binding against free atoms). It found 6 forms that the first hadn't, and missed 3. With a denser mesh (and a metal one layer thicker) or a wider sheet, the binding per atom of 12 clusters of four against free atoms moved by at most 0.09 eV (2%). Heaped less flat moved by at most 0.11 eV (10% of its mean size), but for one case whose new search missed the lowest heap, by 2.0 eV.", "doubts": ["Some of these results are doubtful; see the notes after them."], "energies_eV": {"binding per atom, against lone adatoms": {"r²SCAN+rVV10": -0.19, "RPBE": -0.19, "PBEsol": -0.14}, "binding of the last atom, against a lone adatom": {"r²SCAN+rVV10": -0.18, "RPBE": -0.16, "PBEsol": -0.06}, "binding per atom, against free atoms": {"r²SCAN+rVV10": 4.74, "RPBE": 3.98, "PBEsol": 4.92}, "binding against two clusters, of 3 and 2 atoms": {"r²SCAN+rVV10": -0.22, "RPBE": -0.21, "PBEsol": -0.1}}, "agreement_on_the_sign": {"binding per atom, against lone adatoms": "all 3 methods agree"}, "forms_not_found": {"heaped": "Of the heaped structures that r²SCAN+rVV10 followed, 2 became flat and 1 fell apart."}, "structures_in_r²SCAN+rVV10": {"surface_cell_ang": [[10.95, -7.74], [7.3, 10.33]], "flat": {"shape": "planar", "raised_atoms": 0, "distances_between_neighbours_ang": [3.13, 3.13, 3.37, 3.37], "each_atom's_nearest_in_the_slab_ang": ["W 2.69, W 2.80, W 2.97", "W 2.76, W 2.78, W 2.99", "W 2.76, W 2.79, W 2.99", "W 2.69, W 2.80, W 2.98", "W 2.67, W 2.93"], "heights_over_the_clean_slab's_highest_atom_but_H_ang": [2.22, 2.27, 2.28, 2.22, 2.3], "largest_move_of_a_slab_atom_but_H_ang": 0.12, "bader_charge_e": -1.06, "atoms'_Hirshfeld_moments_muB": [0.0, 0.0, 0.0, 0.0, 0.0], "moment_of_the_cell_muB": 0.0, "work_function_eV": 4.8, "binding_within_the_cluster_lifted_off_and_frozen_eV": 5.09, "binding_of_that_frozen_cluster_to_the_slab_eV": 18.61, "distance_to_its_periodic_image_ang": 7.7, "atoms_from_its_middle_ang": ["Sb -0.32 3.15 -0.04", "Sb 1.47 -2.21 0.02", "Sb -2.58 0.65 0.02", "Sb 3.08 0.74 -0.04", "Sb -1.65 -2.34 0.05"], "nearest_slab_atoms_ang": ["W -2.41 -3.42 -2.28", "W 4.07 1.87 -2.27", "W 0.41 4.46 -2.27", "W 2.17 -0.75 -2.22", "W -1.43 1.79 -2.22", "W 0.32 -3.42 -2.21", "W -3.33 -0.84 -2.21", "W -0.53 -0.75 -2.15", "W 1.31 1.85 -2.16", "W -4.22 1.80 -2.21", "W 3.10 -3.38 -2.21", "W 4.94 -0.76 -2.19", "W -2.36 4.40 -2.19"]}}, "lone_adatom": {"binding_against_the_free_atom_eV": {"r²SCAN+rVV10": 4.93, "RPBE": 4.17, "PBEsol": 5.05}, "in_r²SCAN+rVV10": {"each_atom's_nearest_in_the_slab_ang": ["W 2.71, W 2.71, W 3.06, W 3.06"], "heights_over_the_clean_slab's_highest_atom_but_H_ang": [2.16], "largest_move_of_a_slab_atom_but_H_ang": 0.09, "bader_charge_e": -0.35, "atoms'_Hirshfeld_moments_muB": [0.0], "moment_of_the_cell_muB": 0.0, "work_function_eV": 4.94}}, "free_atom's_unpaired_electrons": {"r²SCAN+rVV10": 3.0, "RPBE": 3.0, "PBEsol": 3.0}, "clean_slab_in_r²SCAN+rVV10": {"work_function_eV": 4.98}, "other_runs": "Those of the lone adatom, the clean slab and the other references are in this pair's record of two atoms, and each smaller cluster's in its own.", "notes_on_the_results": {"doubts": ["With 4 Sb a learned potential gave a lower structure that came too near its periodic image, such as an endless chain, so a larger cell may hold a lower and longer shape."]}, "run_times": ["search for a cluster's structures on the learned potential PET-MAD-S v1.6.0 (101 atoms): 631 s on 8 vCPUs (AMD EPYC).", "search for a cluster's structures on the learned potential PET-OMat-S v1.0.0 (101 atoms): 436 s on 8 vCPUs (AMD EPYC).", "r²SCAN+rVV10 points of a first look at a cluster (first steps chosen on PET-MAD-S v1.6.0, corrected to them), in the DFT code, 9 runs (101 atoms): 152 to 426 s each on 8 vCPUs (AMD EPYC, AMD EPYC 9755, Intel Xeon).", "r²SCAN+rVV10 points of a first look at a cluster (first steps chosen on PET-OMat-S v1.0.0, corrected to them), in the DFT code, 8 runs (101 atoms): 182 to 692 s each on 8 vCPUs (AMD EPYC 9755, Intel Xeon).", "r²SCAN+rVV10 points that relax a cluster (first steps chosen on PET-OMat-S v1.0.0, corrected to them), in the DFT code (101 atoms): 1,542 s on 8 vCPUs (AMD EPYC 9755).", "r²SCAN+rVV10 points that relax a cluster (first steps chosen on PET-MAD-S v1.6.0, corrected to them), in the DFT code, 2 runs (101 atoms): 2,389 to 3,126 s each on 8 vCPUs (Intel Xeon).", "r²SCAN+rVV10 points that relax a cluster, with the search for lower states (first steps chosen on PET-OMat-S v1.0.0, corrected to them), in the DFT code (101 atoms): 1,187 s on 32 vCPUs (AMD EPYC 9755).", "RPBE points that relax a cluster, with the search for lower states (first steps chosen on PET-OMat-S v1.0.0, corrected to them), in the DFT code (101 atoms): 233 s on 32 vCPUs (AMD EPYC).", "PBEsol points that relax a cluster, with the search for lower states (first steps chosen on PET-OMat-S v1.0.0, corrected to them), in the DFT code (101 atoms): 387 s on 32 vCPUs (AMD EPYC 9755).", "r²SCAN+rVV10 single points of a cluster lifted off its slab, with the search for lower states, in the DFT code (5 atoms): 339 s on 8 vCPUs (AMD EPYC 9755)."]}